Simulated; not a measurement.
{"series": "Thermal ALD on Ir(211) from Ir(cod)Cp", "what_changes": "the co-reactant", "about": "These values are gathered from the members' own records, and the series may have further members that aren't given here. A pair of members is compared in the methods that have both. The methods disagree on it if two put it in opposite orders, each by more than any stated margin, and it's otherwise too close to tell if one is within that margin. Signs are counted likewise. A percentage is null where the mean size is within the margin. Agreement between methods doesn't show that they're right.", "quantities": [{"quantity": "the lowest temperature at which the film grows, limited or not, in K", "methods_and_checks": ["Our own mean-field simulations of thermal ALD on one face of the film, every 25 °C from 50 to 650 °C, with rate constants from plane-wave DFT: rev-vdW-DF2's structures and vibrations, and each functional's single points. Doses are 10 Pa of the precursor for 2 s and 100 Pa of each co-reactant for 10 s. optB88-vdW is close kin to rev-vdW-DF2, and RPBE has no dispersion, which can give a molecule a false barrier to landing. The model has only the film's own surface and buries free carbon only where a quantity says so, so it can miss the decomposition that ends a real window. It assumes that by-products never return, so that an uphill cycle can run, that a dose of Si or B limits itself, and that just one layer of a compound film can react in a cycle, and mixes freely. It also assumes that H and a co-reactant's own species don't crowd the precursor's, though in DFT's layers they do. Many windows rest on that, so a note gives rev-vdW-DF2's value with shared crowding where it differs. Each cycle has its own list of steps, whose choice can change a carbon-bearing precursor's growth hundreds of times, and decide whether there is any. A full layer can jam, since a step's products need their whole size in it, which can give a false lack of growth. Growth can be very sensitive to those sizes: making one residue 7% smaller cut one cycle's a hundredfold, and giving fragments that differ only in H their own sizes, in place of one, moved some onsets by over 200 K, in several functionals alike. Growth counts as the film's where it's near its composition, the precursor doesn't go on depositing with its residues, and no one foreign solid stays favoured, with over one atom a nm² of its foreign elements on the face, through all the doses (in unlimited growth, the precursor's) of the last cycle, or of most of the last ones where they swing. One usually is after some dose, so a real film may be impure. Growth doesn't count as self-limited where a longer dose of the precursor, or of a co-reactant with Al or Zn, was found to raise the deposit steeply, to several layers. All four functionals put every checked deposition from a halide, a carbonyl or RuO4 too far uphill, by about half of its enthalpy's mean size, so a lack of growth, or etching, may be false even where they agree. This model missed our pass mark against published processes (70% of each outcome right, and temperatures within 50 K, better than guessing their median and 75% in order). So did an earlier version, whose cases guided its changes. It ran at its own doses, on flat faces, and is fitted to no case, but wasn't built blind to any. Growth counted, self-limited or not, at any temperature that the paper tried, unless one foreign solid stayed favoured. The figures are rev-vdW-DF2's. Its new cases are too few for a pass. Of 6 processes that grew the metal, it grew it in 3, but all of those are just old cases with one more dose. In 6 that grew an oxide or a nitride, it grew no metal, but nothing else either. For 7 precursors, its temperatures of decomposition were a mean 219 K from the published ones (42% of the absolute temperature; +162 K with its sign), or 120 K (23%; +40 K) if their carbon can become graphite, against 85 K for guessing their median. Many of the published ones are only upper bounds, and one is disputed. On the old cases, which are no test of the changes, it grew the metal in 19 of the 24 that did (RPBE in 4, and rev-vdW-DF2 in 2 if every adsorbate crowds every other), and wrongly in 3 of the 11 that didn't. It was off by 78 K (16%; +58 K) in 18 lowest reported temperatures of growth, against 47 K for guessing, and by 267 K (50%; +255 K) in 8 of decomposition, or 126 K (24%; +37 K) with graphite, against 86 K. Temperatures outside 50 to 650 °C count as those ends, and without graphite 9 of the 15 precursors didn't decompose below 650 °C. Most of the processes that grew the metal burn the ligands of Ru, Rh or Ir, and none confirms the model's growth from a chloride, or of a silicide or an aluminide. The model also missed our pass mark on published processes for Co, Cu, Ni, Pt, W and four nitrides, with no silicide or aluminide among them. They were listed beforehand, but the model was then changed after runs on closely related cycles, and a few weren't calculated. In rev-vdW-DF2 it grew the metal in 13 of 15 that did (7 if every adsorbate crowds every other, and 4 in RPBE), though two of those were only a Cu precursor's own decomposition. The count stayed at 13 until more of nitrogen's steps were added, which made it 14, but that came after these results had been seen, so the gain is no test. It grew the metal in just 2 of 12 more that had been set aside as poorer tests. It grew a conducting nitride in 2 of 10 that did, and only from 450 °C. Of 28 that gave an oxide, another nitride or nothing, it wrongly grew the conductor in 11 (4 with that crowding), and nothing in 14. With O₂ or O₃ as the only co-reactant, all 12 processes of Co, Cu, Ni and W really gave oxides, but it gave the metal in 7. It was off by a mean 122 K (23% of the absolute temperature; +89 K with its sign) in 11 lowest reported temperatures of growth, most of all on the nitrides, against 79 K for guessing their median. In 11 temperatures of decomposition, many only bounds and none on Cu or Ni, it was off by 264 K (51%; +264 K), or 135 K (26%; +84 K) with graphite, against 66 K. Those figures count as 650 °C the 2 that didn't grow below that, and the 7 that didn't decompose (1 with graphite)."], "members": [{"member": "CH3OH", "note": "None up to 923 K in rev-vdW-DF2, r²SCAN+rVV10, optB88-vdW and RPBE. The cycles already deposit from 923 K in rev-vdW-DF2 (solid C) and 873 K in optB88-vdW (solid C), and only the favouring of that solid keeps this from counting. How much of it would form wasn't calculated. In the model all sites are alike, and each fragment and top has the best place that was found, so on this face every site can act as the step's edge, and the terraces have no paths of their own. As the precursor lands, a ligand already lets go of much of its hold on the metal, so its binding includes that, and its first barriers aren't those of the whole molecule. Whether a search finds such a form is partly chance, and can make similar precursors' binding differ by over 2 eV. The precursor's carbon has no sink in the model's main runs, so any that stays shuts the face, and limits the growth by assumption. A lack of deposition by the precursor alone, or a window's upper end, is therefore no sign that it's stable. In the other limit, if its carbon can also become graphite with no barrier, which may be too easy, the precursor alone first goes on depositing at 400 °C in rev-vdW-DF2. Only bare C atoms and chains become graphite, so any other fragments can jam the face, and delay that by over 100 K."}, {"member": "H2", "note": "With shared crowding, 823 K. The cycles already deposit from 548 K in r²SCAN+rVV10 (solid C) and 673 K in optB88-vdW (solid C), and only the favouring of that solid keeps this from counting. How much of it would form wasn't calculated. At 350 °C rev-vdW-DF2 favours solid C after Ir(cod)Cp, by 1.31 eV an atom. The model keeps such atoms on top, for another dose to remove, so a real film may be less pure, or that solid. In the model all sites are alike, and each fragment and top has the best place that was found, so on this face every site can act as the step's edge, and the terraces have no paths of their own. As the precursor lands, a ligand already lets go of much of its hold on the metal, so its binding includes that, and its first barriers aren't those of the whole molecule. Whether a search finds such a form is partly chance, and can make similar precursors' binding differ by over 2 eV. The precursor's carbon has no sink in the model's main runs, so any that stays shuts the face, and limits the growth by assumption. A lack of deposition by the precursor alone, or a window's upper end, is therefore no sign that it's stable. In the other limit, if its carbon can also become graphite with no barrier, which may be too easy, the precursor alone first goes on depositing at 400 °C in rev-vdW-DF2. Only bare C atoms and chains become graphite, so any other fragments can jam the face, and delay that by over 100 K. At 300 to 325 °C in rev-vdW-DF2; 275 and 350 °C in r²SCAN+rVV10; 375 to 400 °C in optB88-vdW; 225 °C in RPBE the cycles don't settle, but swing, and their mean is given. Such swings need the model's uniform layer, and may not be real.", "rev-vdW-DF2": 573.0, "r²SCAN+rVV10": 623.0, "optB88-vdW": 748.0, "RPBE": 523.0}, {"member": "H2O", "note": "With shared crowding, none. The cycles already deposit from 548 K in RPBE (solid C), and only the favouring of that solid keeps this from counting. How much of it would form wasn't calculated. At 375 °C rev-vdW-DF2 favours solid C after Ir(cod)Cp, by 1.37 eV an atom. The model keeps such atoms on top, for another dose to remove, so a real film may be less pure, or that solid. In the model all sites are alike, and each fragment and top has the best place that was found, so on this face every site can act as the step's edge, and the terraces have no paths of their own. As the precursor lands, a ligand already lets go of much of its hold on the metal, so its binding includes that, and its first barriers aren't those of the whole molecule. Whether a search finds such a form is partly chance, and can make similar precursors' binding differ by over 2 eV. The precursor's carbon has no sink in the model's main runs, so any that stays shuts the face, and limits the growth by assumption. A lack of deposition by the precursor alone, or a window's upper end, is therefore no sign that it's stable. In the other limit, if its carbon can also become graphite with no barrier, which may be too easy, the precursor alone first goes on depositing at 400 °C in rev-vdW-DF2. Only bare C atoms and chains become graphite, so any other fragments can jam the face, and delay that by over 100 K.", "rev-vdW-DF2": 598.0, "r²SCAN+rVV10": 648.0, "optB88-vdW": 623.0, "RPBE": 573.0}, {"member": "HCOOH", "note": "With shared crowding, 673 K. The cycles already deposit from 673 K in rev-vdW-DF2 (solid C), 723 K in r²SCAN+rVV10 (solid C), 698 K in optB88-vdW (solid C) and 548 K in RPBE (solid C), and only the favouring of that solid keeps this from counting. How much of it would form wasn't calculated. In the model all sites are alike, and each fragment and top has the best place that was found, so on this face every site can act as the step's edge, and the terraces have no paths of their own. As the precursor lands, a ligand already lets go of much of its hold on the metal, so its binding includes that, and its first barriers aren't those of the whole molecule. Whether a search finds such a form is partly chance, and can make similar precursors' binding differ by over 2 eV. The precursor's carbon has no sink in the model's main runs, so any that stays shuts the face, and limits the growth by assumption. A lack of deposition by the precursor alone, or a window's upper end, is therefore no sign that it's stable. In the other limit, if its carbon can also become graphite with no barrier, which may be too easy, the precursor alone first goes on depositing at 400 °C in rev-vdW-DF2. Only bare C atoms and chains become graphite, so any other fragments can jam the face, and delay that by over 100 K. At 375 to 400 °C in rev-vdW-DF2; 475 °C in r²SCAN+rVV10; 400 and 450 °C in optB88-vdW; 300 °C in RPBE the cycles don't settle, but swing, and their mean is given. Such swings need the model's uniform layer, and may not be real.", "rev-vdW-DF2": 723.0, "r²SCAN+rVV10": 748.0, "optB88-vdW": 723.0, "RPBE": 623.0}, {"member": "N2H4", "note": "With shared crowding, 748 K. The cycles already deposit from 623 K in rev-vdW-DF2 (solid C), 673 K in r²SCAN+rVV10 (solid C) and 673 K in optB88-vdW (solid C), and only the favouring of that solid keeps this from counting. How much of it would form wasn't calculated. At 400 °C rev-vdW-DF2 favours solid C after Ir(cod)Cp, by 1.45 eV an atom. The model keeps such atoms on top, for another dose to remove, so a real film may be less pure, or that solid. In the model all sites are alike, and each fragment and top has the best place that was found, so on this face every site can act as the step's edge, and the terraces have no paths of their own. As the precursor lands, a ligand already lets go of much of its hold on the metal, so its binding includes that, and its first barriers aren't those of the whole molecule. Whether a search finds such a form is partly chance, and can make similar precursors' binding differ by over 2 eV. The precursor's carbon has no sink in the model's main runs, so any that stays shuts the face, and limits the growth by assumption. A lack of deposition by the precursor alone, or a window's upper end, is therefore no sign that it's stable. In the other limit, if its carbon can also become graphite with no barrier, which may be too easy, the precursor alone first goes on depositing at 400 °C in rev-vdW-DF2. Only bare C atoms and chains become graphite, so any other fragments can jam the face, and delay that by over 100 K. At 350 °C in rev-vdW-DF2; 375 to 425 °C in r²SCAN+rVV10; 375 to 400 °C in optB88-vdW the cycles don't settle, but swing, and their mean is given. Such swings need the model's uniform layer, and may not be real.", "rev-vdW-DF2": 648.0, "r²SCAN+rVV10": 698.0, "optB88-vdW": 723.0, "RPBE": 523.0}, {"member": "NH3", "note": "With shared crowding, 698 K. The cycles already deposit from 698 K in r²SCAN+rVV10 (solid C) and 698 K in optB88-vdW (solid C), and only the favouring of that solid keeps this from counting. How much of it would form wasn't calculated. At 375 °C rev-vdW-DF2 favours solid C after Ir(cod)Cp, by 1.40 eV an atom. The model keeps such atoms on top, for another dose to remove, so a real film may be less pure, or that solid. In the model all sites are alike, and each fragment and top has the best place that was found, so on this face every site can act as the step's edge, and the terraces have no paths of their own. As the precursor lands, a ligand already lets go of much of its hold on the metal, so its binding includes that, and its first barriers aren't those of the whole molecule. Whether a search finds such a form is partly chance, and can make similar precursors' binding differ by over 2 eV. The precursor's carbon has no sink in the model's main runs, so any that stays shuts the face, and limits the growth by assumption. A lack of deposition by the precursor alone, or a window's upper end, is therefore no sign that it's stable. In the other limit, if its carbon can also become graphite with no barrier, which may be too easy, the precursor alone first goes on depositing at 400 °C in rev-vdW-DF2. Only bare C atoms and chains become graphite, so any other fragments can jam the face, and delay that by over 100 K. At 400 and 450 °C in r²SCAN+rVV10; 375 to 400 and 450 °C in optB88-vdW; 275 °C in RPBE the cycles don't settle, but swing, and their mean is given. Such swings need the model's uniform layer, and may not be real.", "rev-vdW-DF2": 623.0, "r²SCAN+rVV10": 723.0, "optB88-vdW": 723.0, "RPBE": 523.0}, {"member": "O2", "note": "None up to 923 K in RPBE. With shared crowding, none. At 300 °C rev-vdW-DF2 favours solid C after Ir(cod)Cp, by 1.29 eV an atom; and IrO2 after O2, by 0.42 eV an atom. The model keeps such atoms on top, for another dose to remove, so a real film may be less pure, or that solid. In the model all sites are alike, and each fragment and top has the best place that was found, so on this face every site can act as the step's edge, and the terraces have no paths of their own. As the precursor lands, a ligand already lets go of much of its hold on the metal, so its binding includes that, and its first barriers aren't those of the whole molecule. Whether a search finds such a form is partly chance, and can make similar precursors' binding differ by over 2 eV. The precursor's carbon has no sink in the model's main runs, so any that stays shuts the face, and limits the growth by assumption. A lack of deposition by the precursor alone, or a window's upper end, is therefore no sign that it's stable. In the other limit, if its carbon can also become graphite with no barrier, which may be too easy, the precursor alone first goes on depositing at 400 °C in rev-vdW-DF2. Only bare C atoms and chains become graphite, so any other fragments can jam the face, and delay that by over 100 K. IrO2 or IrO3 leaves as fast as its vapour pressure in the model allows at 325 to 650 °C in rev-vdW-DF2; 500 to 650 °C in r²SCAN+rVV10; 325 to 650 °C in optB88-vdW. That rate is an upper bound, and the pressure can be several powers of ten off, so any etching, onset or end of growth there is unsure. At 250 to 275 °C in rev-vdW-DF2; 150 °C in r²SCAN+rVV10 the cycles don't settle, but swing, and their mean is given. Such swings need the model's uniform layer, and may not be real. Up to 400 °C the film is etched as IrO3 in only some functionals (400 °C in rev-vdW-DF2; 100 to 400 °C in RPBE), so that may be their error. At 100 °C that gas's vapour pressure is about 1e-16 Pa in rev-vdW-DF2, 1e-25 Pa in r²SCAN+rVV10, 1e-17 Pa in optB88-vdW and 1e3 Pa in RPBE. In rev-vdW-DF2 at 125 to 275 and 325 to 475 °C the cycles leave over 1.5 units of adsorbed oxide on each nm². It's crowded by its footprint, a rough rule on which the growth can depend strongly.", "rev-vdW-DF2": 523.0, "r²SCAN+rVV10": 598.0, "optB88-vdW": 498.0}, {"member": "O2 and then H2", "note": "None up to 923 K in RPBE. With shared crowding, none. At 250 °C rev-vdW-DF2 favours solid C after Ir(cod)Cp, by 1.42 eV an atom; and IrO2 after O2, by 0.47 eV an atom. The model keeps such atoms on top, for another dose to remove, so a real film may be less pure, or that solid. In the model all sites are alike, and each fragment and top has the best place that was found, so on this face every site can act as the step's edge, and the terraces have no paths of their own. As the precursor lands, a ligand already lets go of much of its hold on the metal, so its binding includes that, and its first barriers aren't those of the whole molecule. Whether a search finds such a form is partly chance, and can make similar precursors' binding differ by over 2 eV. The precursor's carbon has no sink in the model's main runs, so any that stays shuts the face, and limits the growth by assumption. A lack of deposition by the precursor alone, or a window's upper end, is therefore no sign that it's stable. In the other limit, if its carbon can also become graphite with no barrier, which may be too easy, the precursor alone first goes on depositing at 400 °C in rev-vdW-DF2. Only bare C atoms and chains become graphite, so any other fragments can jam the face, and delay that by over 100 K. IrO2 or IrO3 leaves as fast as its vapour pressure in the model allows at 325 to 650 °C in rev-vdW-DF2; 500 to 650 °C in r²SCAN+rVV10; 325 to 650 °C in optB88-vdW. That rate is an upper bound, and the pressure can be several powers of ten off, so any etching, onset or end of growth there is unsure. At 175 °C in r²SCAN+rVV10 the cycles don't settle, but swing, and their mean is given. Such swings need the model's uniform layer, and may not be real. Up to 400 °C the film is etched as IrO3 in only some functionals (400 °C in rev-vdW-DF2; 400 °C in optB88-vdW; 100 to 400 °C in RPBE), so that may be their error. At 100 °C that gas's vapour pressure is about 1e-16 Pa in rev-vdW-DF2, 1e-25 Pa in r²SCAN+rVV10, 1e-17 Pa in optB88-vdW and 1e3 Pa in RPBE.", "rev-vdW-DF2": 423.0, "r²SCAN+rVV10": 448.0, "optB88-vdW": 448.0}, {"member": "O3", "note": "None up to 923 K in RPBE. With shared crowding, none. At 325 °C rev-vdW-DF2 favours solid C after Ir(cod)Cp, by 1.30 eV an atom; and IrO2 after O3, by 1.00 eV an atom. The model keeps such atoms on top, for another dose to remove, so a real film may be less pure, or that solid. In the model all sites are alike, and each fragment and top has the best place that was found, so on this face every site can act as the step's edge, and the terraces have no paths of their own. As the precursor lands, a ligand already lets go of much of its hold on the metal, so its binding includes that, and its first barriers aren't those of the whole molecule. Whether a search finds such a form is partly chance, and can make similar precursors' binding differ by over 2 eV. The precursor's carbon has no sink in the model's main runs, so any that stays shuts the face, and limits the growth by assumption. A lack of deposition by the precursor alone, or a window's upper end, is therefore no sign that it's stable. In the other limit, if its carbon can also become graphite with no barrier, which may be too easy, the precursor alone first goes on depositing at 400 °C in rev-vdW-DF2. Only bare C atoms and chains become graphite, so any other fragments can jam the face, and delay that by over 100 K. IrO2 or IrO3 leaves as fast as its vapour pressure in the model allows at 325 and 400 to 650 °C in rev-vdW-DF2; 500 to 650 °C in r²SCAN+rVV10; 325 to 650 °C in optB88-vdW; 75 °C in RPBE. That rate is an upper bound, and the pressure can be several powers of ten off, so any etching, onset or end of growth there is unsure. At 250 to 300 °C in rev-vdW-DF2; 150 °C in r²SCAN+rVV10 the cycles don't settle, but swing, and their mean is given. Such swings need the model's uniform layer, and may not be real. Up to 400 °C the film is etched as IrO3 in only some functionals (400 °C in rev-vdW-DF2; 50 to 400 °C in RPBE), so that may be their error. At 50 °C that gas's vapour pressure is about 1e-21 Pa in rev-vdW-DF2, 1e-30 Pa in r²SCAN+rVV10, 1e-22 Pa in optB88-vdW and 1e2 Pa in RPBE. In rev-vdW-DF2 at 50 to 75, 125 to 275 and 350 to 475 °C the cycles leave over 1.5 units of adsorbed oxide on each nm². It's crowded by its footprint, a rough rule on which the growth can depend strongly.", "rev-vdW-DF2": 523.0, "r²SCAN+rVV10": 598.0, "optB88-vdW": 498.0}, {"member": "O3 and then H2", "note": "None up to 923 K in RPBE. With shared crowding, 498 K. At 250 °C rev-vdW-DF2 favours solid C after Ir(cod)Cp, by 1.42 eV an atom; and IrO2 after O3, by 1.14 eV an atom. The model keeps such atoms on top, for another dose to remove, so a real film may be less pure, or that solid. In the model all sites are alike, and each fragment and top has the best place that was found, so on this face every site can act as the step's edge, and the terraces have no paths of their own. As the precursor lands, a ligand already lets go of much of its hold on the metal, so its binding includes that, and its first barriers aren't those of the whole molecule. Whether a search finds such a form is partly chance, and can make similar precursors' binding differ by over 2 eV. The precursor's carbon has no sink in the model's main runs, so any that stays shuts the face, and limits the growth by assumption. A lack of deposition by the precursor alone, or a window's upper end, is therefore no sign that it's stable. In the other limit, if its carbon can also become graphite with no barrier, which may be too easy, the precursor alone first goes on depositing at 400 °C in rev-vdW-DF2. Only bare C atoms and chains become graphite, so any other fragments can jam the face, and delay that by over 100 K. IrO2 or IrO3 leaves as fast as its vapour pressure in the model allows at 325 and 400 to 650 °C in rev-vdW-DF2; 500 to 650 °C in r²SCAN+rVV10; 325 to 650 °C in optB88-vdW; 75 °C in RPBE. That rate is an upper bound, and the pressure can be several powers of ten off, so any etching, onset or end of growth there is unsure. At 125 to 150 °C in rev-vdW-DF2 the cycles don't settle, but swing, and their mean is given. Such swings need the model's uniform layer, and may not be real. Up to 400 °C the film is etched as IrO3 in only some functionals (400 °C in rev-vdW-DF2; 400 °C in optB88-vdW; 50 to 400 °C in RPBE), so that may be their error. At 50 °C that gas's vapour pressure is about 1e-21 Pa in rev-vdW-DF2, 1e-30 Pa in r²SCAN+rVV10, 1e-22 Pa in optB88-vdW and 1e2 Pa in RPBE.", "rev-vdW-DF2": 398.0, "r²SCAN+rVV10": 473.0, "optB88-vdW": 448.0}], "agreement": {"margin": 25.0, "all methods but RPBE": {"on_each_member's_sign": {"agree": 9, "disagree": 0}, "on_each_pair's_order": {"agree": 24, "disagree": 0, "too_close_to_tell": 12}}, "all methods": {"on_each_member's_sign": {"agree": 9, "disagree": 0}, "on_each_pair's_order": {"agree": 23, "disagree": 3, "too_close_to_tell": 10}}, "r²SCAN+rVV10 against rev-vdW-DF2": {"on_each_member's_sign": {"agree": 9, "disagree": 0}, "on_each_pair's_order": {"agree": 28, "disagree": 0, "too_close_to_tell": 8}, "mean_difference": 58.3, "mean_absolute_difference_as_percent_of_the_mean_size": 10.4, "mean_absolute_difference_in_changes_between_members_as_percent_of_their_mean_size": 23.3}, "optB88-vdW against rev-vdW-DF2": {"on_each_member's_sign": {"agree": 9, "disagree": 0}, "on_each_pair's_order": {"agree": 26, "disagree": 0, "too_close_to_tell": 10}, "mean_difference": 44.4, "mean_absolute_difference_as_percent_of_the_mean_size": 9.9, "mean_absolute_difference_in_changes_between_members_as_percent_of_their_mean_size": 60.0}, "RPBE against rev-vdW-DF2": {"on_each_member's_sign": {"agree": 5, "disagree": 0}, "on_each_pair's_order": {"agree": 4, "disagree": 1, "too_close_to_tell": 5}, "mean_difference": -80.0, "mean_absolute_difference_as_percent_of_the_mean_size": 12.6, "mean_absolute_difference_in_changes_between_members_as_percent_of_their_mean_size": 71.4}}}, {"quantity": "the width of the film's window of self-limited growth up to 400 °C, in K (25 for each temperature in it)", "methods_and_checks": ["Our own mean-field simulations of thermal ALD on one face of the film, every 25 °C from 50 to 650 °C, with rate constants from plane-wave DFT: rev-vdW-DF2's structures and vibrations, and each functional's single points. Doses are 10 Pa of the precursor for 2 s and 100 Pa of each co-reactant for 10 s. optB88-vdW is close kin to rev-vdW-DF2, and RPBE has no dispersion, which can give a molecule a false barrier to landing. The model has only the film's own surface and buries free carbon only where a quantity says so, so it can miss the decomposition that ends a real window. It assumes that by-products never return, so that an uphill cycle can run, that a dose of Si or B limits itself, and that just one layer of a compound film can react in a cycle, and mixes freely. It also assumes that H and a co-reactant's own species don't crowd the precursor's, though in DFT's layers they do. Many windows rest on that, so a note gives rev-vdW-DF2's value with shared crowding where it differs. Each cycle has its own list of steps, whose choice can change a carbon-bearing precursor's growth hundreds of times, and decide whether there is any. A full layer can jam, since a step's products need their whole size in it, which can give a false lack of growth. Growth can be very sensitive to those sizes: making one residue 7% smaller cut one cycle's a hundredfold, and giving fragments that differ only in H their own sizes, in place of one, moved some onsets by over 200 K, in several functionals alike. Growth counts as the film's where it's near its composition, the precursor doesn't go on depositing with its residues, and no one foreign solid stays favoured, with over one atom a nm² of its foreign elements on the face, through all the doses (in unlimited growth, the precursor's) of the last cycle, or of most of the last ones where they swing. One usually is after some dose, so a real film may be impure. Growth doesn't count as self-limited where a longer dose of the precursor, or of a co-reactant with Al or Zn, was found to raise the deposit steeply, to several layers. All four functionals put every checked deposition from a halide, a carbonyl or RuO4 too far uphill, by about half of its enthalpy's mean size, so a lack of growth, or etching, may be false even where they agree. This model missed our pass mark against published processes (70% of each outcome right, and temperatures within 50 K, better than guessing their median and 75% in order). So did an earlier version, whose cases guided its changes. It ran at its own doses, on flat faces, and is fitted to no case, but wasn't built blind to any. Growth counted, self-limited or not, at any temperature that the paper tried, unless one foreign solid stayed favoured. The figures are rev-vdW-DF2's. Its new cases are too few for a pass. Of 6 processes that grew the metal, it grew it in 3, but all of those are just old cases with one more dose. In 6 that grew an oxide or a nitride, it grew no metal, but nothing else either. For 7 precursors, its temperatures of decomposition were a mean 219 K from the published ones (42% of the absolute temperature; +162 K with its sign), or 120 K (23%; +40 K) if their carbon can become graphite, against 85 K for guessing their median. Many of the published ones are only upper bounds, and one is disputed. On the old cases, which are no test of the changes, it grew the metal in 19 of the 24 that did (RPBE in 4, and rev-vdW-DF2 in 2 if every adsorbate crowds every other), and wrongly in 3 of the 11 that didn't. It was off by 78 K (16%; +58 K) in 18 lowest reported temperatures of growth, against 47 K for guessing, and by 267 K (50%; +255 K) in 8 of decomposition, or 126 K (24%; +37 K) with graphite, against 86 K. Temperatures outside 50 to 650 °C count as those ends, and without graphite 9 of the 15 precursors didn't decompose below 650 °C. Most of the processes that grew the metal burn the ligands of Ru, Rh or Ir, and none confirms the model's growth from a chloride, or of a silicide or an aluminide. The model also missed our pass mark on published processes for Co, Cu, Ni, Pt, W and four nitrides, with no silicide or aluminide among them. They were listed beforehand, but the model was then changed after runs on closely related cycles, and a few weren't calculated. In rev-vdW-DF2 it grew the metal in 13 of 15 that did (7 if every adsorbate crowds every other, and 4 in RPBE), though two of those were only a Cu precursor's own decomposition. The count stayed at 13 until more of nitrogen's steps were added, which made it 14, but that came after these results had been seen, so the gain is no test. It grew the metal in just 2 of 12 more that had been set aside as poorer tests. It grew a conducting nitride in 2 of 10 that did, and only from 450 °C. Of 28 that gave an oxide, another nitride or nothing, it wrongly grew the conductor in 11 (4 with that crowding), and nothing in 14. With O₂ or O₃ as the only co-reactant, all 12 processes of Co, Cu, Ni and W really gave oxides, but it gave the metal in 7. It was off by a mean 122 K (23% of the absolute temperature; +89 K with its sign) in 11 lowest reported temperatures of growth, most of all on the nitrides, against 79 K for guessing their median. In 11 temperatures of decomposition, many only bounds and none on Cu or Ni, it was off by 264 K (51%; +264 K), or 135 K (26%; +84 K) with graphite, against 66 K. Those figures count as 650 °C the 2 that didn't grow below that, and the 7 that didn't decompose (1 with graphite)."], "members": [{"member": "CH3OH", "note": "In the model all sites are alike, and each fragment and top has the best place that was found, so on this face every site can act as the step's edge, and the terraces have no paths of their own. As the precursor lands, a ligand already lets go of much of its hold on the metal, so its binding includes that, and its first barriers aren't those of the whole molecule. Whether a search finds such a form is partly chance, and can make similar precursors' binding differ by over 2 eV. The precursor's carbon has no sink in the model's main runs, so any that stays shuts the face, and limits the growth by assumption. A lack of deposition by the precursor alone, or a window's upper end, is therefore no sign that it's stable. In the other limit, if its carbon can also become graphite with no barrier, which may be too easy, the precursor alone first goes on depositing at 400 °C in rev-vdW-DF2. Only bare C atoms and chains become graphite, so any other fragments can jam the face, and delay that by over 100 K.", "rev-vdW-DF2": 0.0, "r²SCAN+rVV10": 0.0, "optB88-vdW": 0.0, "RPBE": 0.0}, {"member": "H2", "note": "With shared crowding, 0 K. The precursor's own deposition leaves 100 K of rev-vdW-DF2's window if its carbon can also become graphite with no barrier. At 350 °C rev-vdW-DF2 favours solid C after Ir(cod)Cp, by 1.31 eV an atom. The model keeps such atoms on top, for another dose to remove, so a real film may be less pure, or that solid. In the model all sites are alike, and each fragment and top has the best place that was found, so on this face every site can act as the step's edge, and the terraces have no paths of their own. As the precursor lands, a ligand already lets go of much of its hold on the metal, so its binding includes that, and its first barriers aren't those of the whole molecule. Whether a search finds such a form is partly chance, and can make similar precursors' binding differ by over 2 eV. The precursor's carbon has no sink in the model's main runs, so any that stays shuts the face, and limits the growth by assumption. A lack of deposition by the precursor alone, or a window's upper end, is therefore no sign that it's stable. In the other limit, if its carbon can also become graphite with no barrier, which may be too easy, the precursor alone first goes on depositing at 400 °C in rev-vdW-DF2. Only bare C atoms and chains become graphite, so any other fragments can jam the face, and delay that by over 100 K. At 300 to 325 °C in rev-vdW-DF2; 275 and 350 °C in r²SCAN+rVV10; 375 to 400 °C in optB88-vdW; 225 °C in RPBE the cycles don't settle, but swing, and their mean is given. Such swings need the model's uniform layer, and may not be real.", "rev-vdW-DF2": 125.0, "r²SCAN+rVV10": 75.0, "optB88-vdW": 0.0, "RPBE": 175.0}, {"member": "H2O", "note": "With shared crowding, 0 K. The precursor's own deposition leaves 75 K of rev-vdW-DF2's window if its carbon can also become graphite with no barrier. At 375 °C rev-vdW-DF2 favours solid C after Ir(cod)Cp, by 1.37 eV an atom. The model keeps such atoms on top, for another dose to remove, so a real film may be less pure, or that solid. In the model all sites are alike, and each fragment and top has the best place that was found, so on this face every site can act as the step's edge, and the terraces have no paths of their own. As the precursor lands, a ligand already lets go of much of its hold on the metal, so its binding includes that, and its first barriers aren't those of the whole molecule. Whether a search finds such a form is partly chance, and can make similar precursors' binding differ by over 2 eV. The precursor's carbon has no sink in the model's main runs, so any that stays shuts the face, and limits the growth by assumption. A lack of deposition by the precursor alone, or a window's upper end, is therefore no sign that it's stable. In the other limit, if its carbon can also become graphite with no barrier, which may be too easy, the precursor alone first goes on depositing at 400 °C in rev-vdW-DF2. Only bare C atoms and chains become graphite, so any other fragments can jam the face, and delay that by over 100 K.", "rev-vdW-DF2": 100.0, "r²SCAN+rVV10": 50.0, "optB88-vdW": 75.0, "RPBE": 125.0}, {"member": "HCOOH", "note": "With shared crowding, 25 K. In the model all sites are alike, and each fragment and top has the best place that was found, so on this face every site can act as the step's edge, and the terraces have no paths of their own. As the precursor lands, a ligand already lets go of much of its hold on the metal, so its binding includes that, and its first barriers aren't those of the whole molecule. Whether a search finds such a form is partly chance, and can make similar precursors' binding differ by over 2 eV. The precursor's carbon has no sink in the model's main runs, so any that stays shuts the face, and limits the growth by assumption. A lack of deposition by the precursor alone, or a window's upper end, is therefore no sign that it's stable. In the other limit, if its carbon can also become graphite with no barrier, which may be too easy, the precursor alone first goes on depositing at 400 °C in rev-vdW-DF2. Only bare C atoms and chains become graphite, so any other fragments can jam the face, and delay that by over 100 K. At 375 to 400 °C in rev-vdW-DF2; 475 °C in r²SCAN+rVV10; 400 and 450 °C in optB88-vdW; 300 °C in RPBE the cycles don't settle, but swing, and their mean is given. Such swings need the model's uniform layer, and may not be real.", "rev-vdW-DF2": 0.0, "r²SCAN+rVV10": 0.0, "optB88-vdW": 0.0, "RPBE": 75.0}, {"member": "N2H4", "note": "With shared crowding, 0 K. The precursor's own deposition leaves 25 K of rev-vdW-DF2's window if its carbon can also become graphite with no barrier. At 400 °C rev-vdW-DF2 favours solid C after Ir(cod)Cp, by 1.45 eV an atom. The model keeps such atoms on top, for another dose to remove, so a real film may be less pure, or that solid. In the model all sites are alike, and each fragment and top has the best place that was found, so on this face every site can act as the step's edge, and the terraces have no paths of their own. As the precursor lands, a ligand already lets go of much of its hold on the metal, so its binding includes that, and its first barriers aren't those of the whole molecule. Whether a search finds such a form is partly chance, and can make similar precursors' binding differ by over 2 eV. The precursor's carbon has no sink in the model's main runs, so any that stays shuts the face, and limits the growth by assumption. A lack of deposition by the precursor alone, or a window's upper end, is therefore no sign that it's stable. In the other limit, if its carbon can also become graphite with no barrier, which may be too easy, the precursor alone first goes on depositing at 400 °C in rev-vdW-DF2. Only bare C atoms and chains become graphite, so any other fragments can jam the face, and delay that by over 100 K. At 350 °C in rev-vdW-DF2; 375 to 425 °C in r²SCAN+rVV10; 375 to 400 °C in optB88-vdW the cycles don't settle, but swing, and their mean is given. Such swings need the model's uniform layer, and may not be real.", "rev-vdW-DF2": 50.0, "r²SCAN+rVV10": 0.0, "optB88-vdW": 0.0, "RPBE": 175.0}, {"member": "NH3", "note": "With shared crowding, 0 K. The precursor's own deposition leaves 50 K of rev-vdW-DF2's window if its carbon can also become graphite with no barrier. At 375 °C rev-vdW-DF2 favours solid C after Ir(cod)Cp, by 1.40 eV an atom. The model keeps such atoms on top, for another dose to remove, so a real film may be less pure, or that solid. In the model all sites are alike, and each fragment and top has the best place that was found, so on this face every site can act as the step's edge, and the terraces have no paths of their own. As the precursor lands, a ligand already lets go of much of its hold on the metal, so its binding includes that, and its first barriers aren't those of the whole molecule. Whether a search finds such a form is partly chance, and can make similar precursors' binding differ by over 2 eV. The precursor's carbon has no sink in the model's main runs, so any that stays shuts the face, and limits the growth by assumption. A lack of deposition by the precursor alone, or a window's upper end, is therefore no sign that it's stable. In the other limit, if its carbon can also become graphite with no barrier, which may be too easy, the precursor alone first goes on depositing at 400 °C in rev-vdW-DF2. Only bare C atoms and chains become graphite, so any other fragments can jam the face, and delay that by over 100 K. At 400 and 450 °C in r²SCAN+rVV10; 375 to 400 and 450 °C in optB88-vdW; 275 °C in RPBE the cycles don't settle, but swing, and their mean is given. Such swings need the model's uniform layer, and may not be real.", "rev-vdW-DF2": 75.0, "r²SCAN+rVV10": 0.0, "optB88-vdW": 0.0, "RPBE": 175.0}, {"member": "O2", "note": "With shared crowding, 0 K. At 300 °C rev-vdW-DF2 favours solid C after Ir(cod)Cp, by 1.29 eV an atom; and IrO2 after O2, by 0.42 eV an atom. The model keeps such atoms on top, for another dose to remove, so a real film may be less pure, or that solid. In the model all sites are alike, and each fragment and top has the best place that was found, so on this face every site can act as the step's edge, and the terraces have no paths of their own. As the precursor lands, a ligand already lets go of much of its hold on the metal, so its binding includes that, and its first barriers aren't those of the whole molecule. Whether a search finds such a form is partly chance, and can make similar precursors' binding differ by over 2 eV. The precursor's carbon has no sink in the model's main runs, so any that stays shuts the face, and limits the growth by assumption. A lack of deposition by the precursor alone, or a window's upper end, is therefore no sign that it's stable. In the other limit, if its carbon can also become graphite with no barrier, which may be too easy, the precursor alone first goes on depositing at 400 °C in rev-vdW-DF2. Only bare C atoms and chains become graphite, so any other fragments can jam the face, and delay that by over 100 K. IrO2 or IrO3 leaves as fast as its vapour pressure in the model allows at 325 to 650 °C in rev-vdW-DF2; 500 to 650 °C in r²SCAN+rVV10; 325 to 650 °C in optB88-vdW. That rate is an upper bound, and the pressure can be several powers of ten off, so any etching, onset or end of growth there is unsure. At 250 to 275 °C in rev-vdW-DF2; 150 °C in r²SCAN+rVV10 the cycles don't settle, but swing, and their mean is given. Such swings need the model's uniform layer, and may not be real. Up to 400 °C the film is etched as IrO3 in only some functionals (400 °C in rev-vdW-DF2; 100 to 400 °C in RPBE), so that may be their error. At 100 °C that gas's vapour pressure is about 1e-16 Pa in rev-vdW-DF2, 1e-25 Pa in r²SCAN+rVV10, 1e-17 Pa in optB88-vdW and 1e3 Pa in RPBE. In rev-vdW-DF2 at 125 to 275 and 325 to 475 °C the cycles leave over 1.5 units of adsorbed oxide on each nm². It's crowded by its footprint, a rough rule on which the growth can depend strongly.", "rev-vdW-DF2": 125.0, "r²SCAN+rVV10": 100.0, "optB88-vdW": 175.0, "RPBE": 0.0}, {"member": "O2 and then H2", "note": "With shared crowding, 0 K. At 250 °C rev-vdW-DF2 favours solid C after Ir(cod)Cp, by 1.42 eV an atom; and IrO2 after O2, by 0.47 eV an atom. The model keeps such atoms on top, for another dose to remove, so a real film may be less pure, or that solid. In the model all sites are alike, and each fragment and top has the best place that was found, so on this face every site can act as the step's edge, and the terraces have no paths of their own. As the precursor lands, a ligand already lets go of much of its hold on the metal, so its binding includes that, and its first barriers aren't those of the whole molecule. Whether a search finds such a form is partly chance, and can make similar precursors' binding differ by over 2 eV. The precursor's carbon has no sink in the model's main runs, so any that stays shuts the face, and limits the growth by assumption. A lack of deposition by the precursor alone, or a window's upper end, is therefore no sign that it's stable. In the other limit, if its carbon can also become graphite with no barrier, which may be too easy, the precursor alone first goes on depositing at 400 °C in rev-vdW-DF2. Only bare C atoms and chains become graphite, so any other fragments can jam the face, and delay that by over 100 K. IrO2 or IrO3 leaves as fast as its vapour pressure in the model allows at 325 to 650 °C in rev-vdW-DF2; 500 to 650 °C in r²SCAN+rVV10; 325 to 650 °C in optB88-vdW. That rate is an upper bound, and the pressure can be several powers of ten off, so any etching, onset or end of growth there is unsure. At 175 °C in r²SCAN+rVV10 the cycles don't settle, but swing, and their mean is given. Such swings need the model's uniform layer, and may not be real. Up to 400 °C the film is etched as IrO3 in only some functionals (400 °C in rev-vdW-DF2; 400 °C in optB88-vdW; 100 to 400 °C in RPBE), so that may be their error. At 100 °C that gas's vapour pressure is about 1e-16 Pa in rev-vdW-DF2, 1e-25 Pa in r²SCAN+rVV10, 1e-17 Pa in optB88-vdW and 1e3 Pa in RPBE.", "rev-vdW-DF2": 225.0, "r²SCAN+rVV10": 250.0, "optB88-vdW": 225.0, "RPBE": 0.0}, {"member": "O3", "note": "With shared crowding, 0 K. At 325 °C rev-vdW-DF2 favours solid C after Ir(cod)Cp, by 1.30 eV an atom; and IrO2 after O3, by 1.00 eV an atom. The model keeps such atoms on top, for another dose to remove, so a real film may be less pure, or that solid. In the model all sites are alike, and each fragment and top has the best place that was found, so on this face every site can act as the step's edge, and the terraces have no paths of their own. As the precursor lands, a ligand already lets go of much of its hold on the metal, so its binding includes that, and its first barriers aren't those of the whole molecule. Whether a search finds such a form is partly chance, and can make similar precursors' binding differ by over 2 eV. The precursor's carbon has no sink in the model's main runs, so any that stays shuts the face, and limits the growth by assumption. A lack of deposition by the precursor alone, or a window's upper end, is therefore no sign that it's stable. In the other limit, if its carbon can also become graphite with no barrier, which may be too easy, the precursor alone first goes on depositing at 400 °C in rev-vdW-DF2. Only bare C atoms and chains become graphite, so any other fragments can jam the face, and delay that by over 100 K. IrO2 or IrO3 leaves as fast as its vapour pressure in the model allows at 325 and 400 to 650 °C in rev-vdW-DF2; 500 to 650 °C in r²SCAN+rVV10; 325 to 650 °C in optB88-vdW; 75 °C in RPBE. That rate is an upper bound, and the pressure can be several powers of ten off, so any etching, onset or end of growth there is unsure. At 250 to 300 °C in rev-vdW-DF2; 150 °C in r²SCAN+rVV10 the cycles don't settle, but swing, and their mean is given. Such swings need the model's uniform layer, and may not be real. Up to 400 °C the film is etched as IrO3 in only some functionals (400 °C in rev-vdW-DF2; 50 to 400 °C in RPBE), so that may be their error. At 50 °C that gas's vapour pressure is about 1e-21 Pa in rev-vdW-DF2, 1e-30 Pa in r²SCAN+rVV10, 1e-22 Pa in optB88-vdW and 1e2 Pa in RPBE. In rev-vdW-DF2 at 50 to 75, 125 to 275 and 350 to 475 °C the cycles leave over 1.5 units of adsorbed oxide on each nm². It's crowded by its footprint, a rough rule on which the growth can depend strongly.", "rev-vdW-DF2": 150.0, "r²SCAN+rVV10": 100.0, "optB88-vdW": 175.0, "RPBE": 0.0}, {"member": "O3 and then H2", "note": "With shared crowding, 75 K. At 250 °C rev-vdW-DF2 favours solid C after Ir(cod)Cp, by 1.42 eV an atom; and IrO2 after O3, by 1.14 eV an atom. The model keeps such atoms on top, for another dose to remove, so a real film may be less pure, or that solid. In the model all sites are alike, and each fragment and top has the best place that was found, so on this face every site can act as the step's edge, and the terraces have no paths of their own. As the precursor lands, a ligand already lets go of much of its hold on the metal, so its binding includes that, and its first barriers aren't those of the whole molecule. Whether a search finds such a form is partly chance, and can make similar precursors' binding differ by over 2 eV. The precursor's carbon has no sink in the model's main runs, so any that stays shuts the face, and limits the growth by assumption. A lack of deposition by the precursor alone, or a window's upper end, is therefore no sign that it's stable. In the other limit, if its carbon can also become graphite with no barrier, which may be too easy, the precursor alone first goes on depositing at 400 °C in rev-vdW-DF2. Only bare C atoms and chains become graphite, so any other fragments can jam the face, and delay that by over 100 K. IrO2 or IrO3 leaves as fast as its vapour pressure in the model allows at 325 and 400 to 650 °C in rev-vdW-DF2; 500 to 650 °C in r²SCAN+rVV10; 325 to 650 °C in optB88-vdW; 75 °C in RPBE. That rate is an upper bound, and the pressure can be several powers of ten off, so any etching, onset or end of growth there is unsure. At 125 to 150 °C in rev-vdW-DF2 the cycles don't settle, but swing, and their mean is given. Such swings need the model's uniform layer, and may not be real. Up to 400 °C the film is etched as IrO3 in only some functionals (400 °C in rev-vdW-DF2; 400 °C in optB88-vdW; 50 to 400 °C in RPBE), so that may be their error. At 50 °C that gas's vapour pressure is about 1e-21 Pa in rev-vdW-DF2, 1e-30 Pa in r²SCAN+rVV10, 1e-22 Pa in optB88-vdW and 1e2 Pa in RPBE.", "rev-vdW-DF2": 275.0, "r²SCAN+rVV10": 225.0, "optB88-vdW": 225.0, "RPBE": 0.0}], "agreement": {"margin": 25.0, "all methods but RPBE": {"on_each_member's_sign": {"agree": 5, "disagree": 0, "too_close_to_tell": 5}, "on_each_pair's_order": {"agree": 28, "disagree": 0, "too_close_to_tell": 17}}, "all methods": {"on_each_member's_sign": {"agree": 1, "disagree": 0, "too_close_to_tell": 9}, "on_each_pair's_order": {"agree": 2, "disagree": 23, "too_close_to_tell": 20}}, "r²SCAN+rVV10 against rev-vdW-DF2": {"on_each_member's_sign": {"agree": 6, "disagree": 0, "too_close_to_tell": 4}, "on_each_pair's_order": {"agree": 32, "disagree": 0, "too_close_to_tell": 13}, "mean_difference": -32.5, "mean_absolute_difference_as_percent_of_the_mean_size": 33.3, "mean_absolute_difference_in_changes_between_members_as_percent_of_their_mean_size": 33.3}, "optB88-vdW against rev-vdW-DF2": {"on_each_member's_sign": {"agree": 5, "disagree": 0, "too_close_to_tell": 5}, "on_each_pair's_order": {"agree": 28, "disagree": 0, "too_close_to_tell": 17}, "mean_difference": -25.0, "mean_absolute_difference_as_percent_of_the_mean_size": 35.6, "mean_absolute_difference_in_changes_between_members_as_percent_of_their_mean_size": 57.1}, "RPBE against rev-vdW-DF2": {"on_each_member's_sign": {"agree": 4, "disagree": 0, "too_close_to_tell": 6}, "on_each_pair's_order": {"agree": 8, "disagree": 18, "too_close_to_tell": 19}, "mean_difference": -40.0, "mean_absolute_difference_as_percent_of_the_mean_size": 102.2, "mean_absolute_difference_in_changes_between_members_as_percent_of_their_mean_size": 159.8}}}]}